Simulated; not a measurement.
{"material": "Fm-3m NiSi₂(110) on Cmcm Ta₃N₅(001)", "family": "metals on semiconductors and insulators", "design": {"substrate": "Ta3N5", "film": "NiSi2", "fit": 1}, "method": "One abrupt interface between two stoichiometric slabs in vacuum, at 0 K, with the film strained to the substrate. Indices are on the axes of each space group's standard setting. Each crystal was relaxed beforehand in r²SCAN+rVV10 in VASP. The learned potential PET-MAD ranked its faces and endings, and with D3 chose the arrangement, and but for magnetic metals and some other magnets set the film's thinning and inner displacements and each slab's far face, which DFT holds as they are. r²SCAN+rVV10 in our DFT code (PAW, 480 eV, dipole correction) relaxed up to 6 Å on each side of the interface, and the same atoms of each slab alone, for up to three pairs of endings. The values are those of the pair with the highest work of separation less the cost of its two cuts, which is the potential's less what the bare slabs gain in DFT. Band edges are those of the unstrained bulk crystals in HSE06, plus any spin–orbit shift from r²SCAN in VASP, lined up by the atoms' potentials in each slab's middle, and followed to the interface along any field there.", "check_against_measurements": {"summary": "The barriers were compared with published measurements on 249 pairs, whatever face was measured and with a pair's two barriers related by its measured gap, and were 0.45 eV off for electrons and 0.53 for holes (root mean square), with the largest misses on wide gaps. Their differences between two substrates under one metal beat predicting none, though for electrons only narrowly without the gaps of over 5 eV, but those between two metals on one substrate didn't: they were 0.44 eV off against 0.38, though 70% of those measured at 0.2 eV or more had the right sign. The works were compared with those of 62 pairs, mostly from liquid drops on ceramics or glass and then raised by 28% (the median by which the solid metals' calculated surface energies exceed their liquids' measured surface tensions), and were 0.76 J/m² too high on average, most of all on nitrides, SiC and diamond, and their differences were worse than predicting none (1.04 against 0.54 J/m²). The dipole is unchecked. Where two metals' barriers were calculated to differ by 0.65 eV or more, the measured difference was typically a third of that, so a ranking of metals is the calculation's, and may not hold in real contacts. The 25 electron barriers that were calculated at 0.6 eV or less, with 1.5 eV or more for holes, were 0.5 eV too low on average. About a fifth of the library was added after this comparison: most of its magnets, ordered alloys and semimetals, every crystal of over 24 atoms, and those with Pr, Nd or a noble gas. Eleven electron barriers with those metals, seven of them Cr's, were then 0.77 eV off, or 0.43 without Cr on BN, which was 2.2 eV too low. Three more were stopped unfinished.", "properties": {"electron barrier": {"bar": "missed, with an error in a change of substrate of 0.63 eV, against a bar of 0.40 and 1.31 for predicting no change", "least_change_taken_as_resolved": "0.65 eV"}, "hole barrier": {"bar": "missed, with an error in a change of substrate of 0.80 eV, against a bar of 0.40 and 1.71 for predicting no change", "least_change_taken_as_resolved": "0.8 eV"}}, "failed": {"a barrier's change between two metals on one substrate": "an error of 0.44 eV, against a bar of 0.40 and 0.38 for predicting no change", "work of separation": "an error in a change of 1.04 J/m², against a bar of 0.45 and 0.54 for predicting no change"}}, "known_limit": "Against measurements of liquid metals on crystals with a gap, this method's works of separation did worse than predicting no change. They are those of ideal, clean faces, and can be many times the measured ones, above all on diamond, SiC and nitrides. Our DFT code often warns that a k-mesh, which is shifted off Γ, lacks the crystal's symmetry. For 107 bulk crystals with that warning, the HSE06 gaps were within 0.1 eV of VASP's. Its effect on the slabs is untested.", "warnings": ["Nothing tests how far the two crystals would react in time, or whether this interface could be grown. Other faces, endings or oxygen contents can give very different values."], "substrate": {"formula": "Ta3N5", "space_group": "Cmcm", "lattice_lengths_A": [3.874, 10.24, 10.272], "face": "(001)", "cells_in_the_ending": 1, "outer_planes_before_relaxing": "TaN, N at 0.6 Å, TaN at 2.0 Å", "on_the_relaxed_bare_face": "each element's outermost atom lies at a depth of 0.0 Å for N and 0.2 Å for Ta", "hse06_gap_eV": 2.24, "r2scan_rvv10_gap_without_spin_orbit_coupling_eV": 1.58, "spin_orbit_coupling_included": true, "bare_ionisation_energy_eV": 5.39, "bare_electron_affinity_eV": 3.15}, "film": {"formula": "NiSi2", "space_group": "Fm-3m", "lattice_lengths_A": [5.375, 5.375, 5.375], "face": "(110)", "cells_in_the_ending": 1, "outer_planes_before_relaxing": "NiSi₂, NiSi₂ at 1.9 Å", "on_the_relaxed_bare_face": "each element's outermost atom lies at a depth of 0.0 Å for Si and 0.1 Å for Ni", "note": "The lattice lengths are the unstrained crystal's, and the bare levels the strained film's.", "bare_work_function_eV": 4.67}, "fit": "2 cells of NiSi₂(110) on 2 of Ta₃N₅(001), with [1-10] along [100], in 39.7 Å² and 122 atoms; the film is strained by +1.9% and −4.7% in the plane and +1.7% along its normal", "values": {"electron_barrier_eV": 0.95, "hole_barrier_eV": 1.28, "work_of_separation_J_per_m2": 1.63, "shortest_distance_across_A": 1.8, "interface_dipole_eV": 0.57}, "standard_errors": {}, "definitions": {"electron_barrier_eV": "The substrate's conduction edge less the Fermi level.", "hole_barrier_eV": "The Fermi level less the substrate's valence edge.", "work_of_separation_J_per_m2": "The energy to part the interface into two relaxed slabs, with the film still strained.", "shortest_distance_across_A": "The shortest distance between an atom of the substrate and one of the film.", "interface_dipole_eV": "How far joining raises the film's levels against the substrate's, from where a common vacuum level puts them."}, "search": ["the learned potential PET-MAD, with D3's dispersion, relaxed 32 placings, and has a work of separation of 1.63 J/m² for this one", "Ta₃N₅ ends, before relaxing and in one cell of its face, in TaN, N at 0.6 Å, TaN at 2.0 Å", "NiSi₂ ends, before relaxing and in one cell of its face, in NiSi₂, NiSi₂ at 1.9 Å"], "other_endings": [], "bonding": "shortest distance across 1.80 Å (Si–N, the film's atom first); contacts within 1.17 times their covalent radii and 0.7 Å of both atoms' shortest: Si–N 2.5 per nm² at 1.80 Å, Ni–N 2.5 per nm² at 2.10 Å, Ni–Ta 2.5 per nm² at 2.59 Å, Si–Ta 5.0 per nm² at 2.78–2.86 Å", "structure": {"cell_A": [[3.874, 0.0, 0.0], [0.0, 10.24, 0.0], [0.0, 0.0, 51.84]], "symbols": "Ta N N Ta N N N Ta Ta N N Ta N N N Ta Ta N N Ta N N N Ta Ta N N Ta N N N Ta Ta N N Ta N N N Ta Ta N N Ta N N N Ta Ta N N Ta N N N Ta Ta N N Ta N N N Ta Ta N N Ta N N N Ta Ta N N Ta N N N Ta Ni Si Si Ni Si Si Ni Si Si Ni Si Si Ni Si Si Ni Si Si Ni Si Si Ni Si Si Ni Si Si Ni Si Si Ni Si Si Ni Si Si Ni Si Si Ni Si Si", "substrate_atoms": 80, "positions_from_the_learned_potential_A": [[3.87, 1.46, 7.02], [1.93, 2.02, 6.75], [1.94, 4.82, 7.47], [1.94, 3.24, 8.58], [3.87, 2.51, 8.69], [1.94, 4.66, 10.08], [1.94, 1.99, 10.49], [0.0, 1.38, 10.69], [1.94, 3.75, 11.9], [0.0, 3.16, 12.04], [0.0, 0.48, 12.5], [0.0, 2.02, 13.85], [1.94, 2.69, 13.85], [0.0, 0.48, 15.19], [0.0, 3.16, 15.66], [1.94, 3.75, 15.8], [3.87, 1.37, 17.03], [1.94, 1.96, 17.17], [1.94, 4.64, 17.64], [1.94, 3.1, 18.98], [0.0, 2.43, 18.98], [1.94, 4.64, 20.33], [1.94, 1.96, 20.8], [3.87, 1.37, 20.94], [1.94, 3.75, 22.17], [0.0, 3.16, 22.31], [0.0, 0.48, 22.78], [0.0, 2.02, 24.12], [1.94, 2.69, 24.12], [0.0, 0.48, 25.46], [0.0, 3.16, 25.93], [1.94, 3.75, 26.07], [0.0, 1.4, 27.29], [1.94, 1.99, 27.48], [1.94, 4.63, 27.91], [1.94, 3.16, 29.38], [3.87, 2.45, 29.32], [1.93, 4.73, 30.53], [1.94, 1.93, 31.16], [3.87, 1.34, 31.08], [1.93, 6.58, 7.02], [3.87, 7.14, 6.75], [3.87, 9.94, 7.47], [3.87, 8.36, 8.58], [1.94, 7.63, 8.69], [0.0, 9.78, 10.08], [3.87, 7.11, 10.49], [1.94, 6.5, 10.69], [0.0, 8.87, 11.9], [1.94, 8.28, 12.04], [1.94, 5.6, 12.5], [1.94, 7.14, 13.85], [0.0, 7.81, 13.85], [1.94, 5.6, 15.19], [1.94, 8.28, 15.66], [0.0, 8.87, 15.8], [1.94, 6.49, 17.03], [0.0, 7.08, 17.17], [3.87, 9.76, 17.64], [3.87, 8.22, 18.98], [1.94, 7.55, 18.98], [3.87, 9.76, 20.33], [0.0, 7.08, 20.8], [1.94, 6.49, 20.94], [0.0, 8.87, 22.17], [1.94, 8.28, 22.31], [1.94, 5.6, 22.78], [1.94, 7.14, 24.12], [0.0, 7.81, 24.12], [1.94, 5.6, 25.46], [1.94, 8.28, 25.93], [0.0, 8.87, 26.07], [1.94, 6.48, 27.3], [3.87, 7.09, 27.45], [0.01, 9.79, 27.88], [0.0, 8.32, 29.28], [1.94, 7.58, 29.29], [3.87, 9.85, 30.46], [0.0, 7.19, 31.14], [1.94, 6.46, 31.04], [1.94, 1.45, 44.98], [0.01, 0.11, 45.09], [0.01, 7.9, 45.09], [0.0, 9.12, 43.01], [1.94, 7.85, 43.16], [1.94, 0.16, 43.16], [1.94, 1.44, 41.19], [3.87, 0.18, 41.18], [0.0, 7.83, 41.18], [3.87, 9.12, 39.27], [1.94, 7.84, 39.27], [1.94, 0.16, 39.28], [1.94, 1.44, 37.31], [3.87, 0.2, 37.41], [3.87, 7.86, 37.31], [0.0, 9.25, 35.54], [1.94, 7.89, 35.44], [1.94, 0.2, 35.21], [1.94, 1.47, 33.19], [0.0, 10.07, 33.38], [0.01, 7.69, 32.86], [1.94, 6.57, 44.98], [0.01, 5.23, 45.09], [0.01, 2.78, 45.09], [0.0, 4.0, 43.01], [1.94, 2.73, 43.16], [1.94, 5.28, 43.16], [1.94, 6.56, 41.19], [3.87, 5.3, 41.18], [0.0, 2.71, 41.18], [3.87, 4.0, 39.27], [1.94, 2.72, 39.27], [1.94, 5.28, 39.28], [1.94, 6.56, 37.39], [3.87, 5.29, 37.37], [0.0, 2.7, 37.4], [0.0, 3.95, 35.54], [1.94, 2.67, 35.27], [1.94, 5.29, 35.44], [1.94, 6.57, 33.63], [0.0, 5.26, 33.56], [0.0, 2.87, 33.5]], "relaxed_positions_A": [[3.87, 1.46, 7.02], [1.93, 2.02, 6.75], [1.94, 4.82, 7.47], [1.94, 3.24, 8.58], [3.87, 2.51, 8.69], [1.94, 4.66, 10.08], [1.94, 1.99, 10.49], [0.0, 1.38, 10.69], [1.94, 3.75, 11.9], [0.0, 3.16, 12.04], [0.0, 0.48, 12.5], [0.0, 2.02, 13.85], [1.94, 2.69, 13.85], [0.0, 0.48, 15.19], [0.0, 3.16, 15.66], [1.94, 3.75, 15.8], [3.87, 1.37, 17.03], [1.94, 1.96, 17.17], [1.94, 4.64, 17.64], [1.94, 3.1, 18.98], [0.0, 2.43, 18.98], [1.94, 4.64, 20.33], [1.94, 1.96, 20.8], [3.87, 1.37, 20.94], [1.94, 3.75, 22.17], [0.0, 3.16, 22.31], [0.0, 0.48, 22.78], [0.0, 2.02, 24.12], [1.94, 2.69, 24.12], [0.0, 0.48, 25.46], [0.0, 3.16, 25.93], [1.94, 3.75, 26.07], [0.0, 1.41, 27.28], [1.94, 1.98, 27.48], [1.94, 4.63, 27.9], [1.94, 3.17, 29.37], [3.87, 2.46, 29.3], [1.94, 4.74, 30.55], [1.94, 1.96, 31.16], [3.87, 1.36, 31.08], [1.93, 6.58, 7.02], [3.87, 7.14, 6.75], [3.87, 9.94, 7.47], [3.87, 8.36, 8.58], [1.94, 7.63, 8.69], [0.0, 9.78, 10.08], [3.87, 7.11, 10.49], [1.94, 6.5, 10.69], [0.0, 8.87, 11.9], [1.94, 8.28, 12.04], [1.94, 5.6, 12.5], [1.94, 7.14, 13.85], [0.0, 7.81, 13.85], [1.94, 5.6, 15.19], [1.94, 8.28, 15.66], [0.0, 8.87, 15.8], [1.94, 6.49, 17.03], [0.0, 7.08, 17.17], [3.87, 9.76, 17.64], [3.87, 8.22, 18.98], [1.94, 7.55, 18.98], [3.87, 9.76, 20.33], [0.0, 7.08, 20.8], [1.94, 6.49, 20.94], [0.0, 8.87, 22.17], [1.94, 8.28, 22.31], [1.94, 5.6, 22.78], [1.94, 7.14, 24.12], [0.0, 7.81, 24.12], [1.94, 5.6, 25.46], [1.94, 8.28, 25.93], [0.0, 8.87, 26.07], [1.94, 6.49, 27.29], [3.87, 7.09, 27.45], [0.0, 9.79, 27.89], [0.0, 8.34, 29.27], [1.94, 7.59, 29.26], [3.87, 9.86, 30.51], [0.0, 7.21, 31.12], [1.94, 6.48, 31.02], [1.94, 1.46, 45.04], [0.01, 0.12, 45.15], [0.01, 7.91, 45.15], [0.0, 9.14, 43.07], [1.94, 7.86, 43.22], [1.94, 0.17, 43.22], [1.94, 1.45, 41.24], [3.87, 0.19, 41.23], [0.0, 7.84, 41.24], [3.87, 9.13, 39.33], [1.94, 7.85, 39.33], [1.94, 0.17, 39.33], [1.94, 1.46, 37.36], [3.87, 0.2, 37.43], [3.87, 7.87, 37.33], [0.0, 9.25, 35.57], [1.94, 7.88, 35.43], [1.94, 0.18, 35.21], [1.94, 1.44, 33.19], [0.0, 10.04, 33.38], [0.0, 7.66, 32.86], [1.94, 6.58, 45.04], [0.01, 5.24, 45.15], [0.01, 2.79, 45.15], [0.0, 4.02, 43.07], [1.94, 2.74, 43.22], [1.94, 5.29, 43.22], [1.94, 6.57, 41.24], [3.87, 5.31, 41.23], [0.0, 2.72, 41.24], [3.87, 4.01, 39.33], [1.94, 2.73, 39.33], [1.94, 5.29, 39.33], [1.94, 6.56, 37.44], [3.87, 5.29, 37.38], [0.0, 2.71, 37.43], [0.0, 3.96, 35.56], [1.94, 2.67, 35.28], [1.94, 5.29, 35.47], [1.94, 6.55, 33.61], [0.0, 5.25, 33.57], [0.0, 2.86, 33.51]], "largest_force_eV_per_A": 0.055}, "run_times": ["structure search with the learned potential PET-MAD and D3 (122 atoms): 182 s on 16 vCPUs (AMD EPYC).", "r²SCAN+rVV10 potentials and edges of a bulk crystal in our DFT code (16 atoms): 6 s on 16 vCPUs (AMD EPYC).", "HSE06 band edges of a bulk crystal in our DFT code (16 atoms): 13 s on 16 vCPUs (AMD EPYC).", "r²SCAN+rVV10 relaxation of a slab in our DFT code, 3 runs (42 to 122 atoms): 48 to 299 s each on 16 vCPUs (Intel Xeon).", "r²SCAN+rVV10 single point of a slab in our DFT code, 3 runs (42 to 122 atoms): 34 to 266 s each on 16 vCPUs (AMD EPYC, Intel Xeon)."]}